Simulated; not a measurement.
{"material": "Ibam SiS₂(010) on Cm InGa₃N₄(010) [wurtzite (11-20)]", "family": "junctions of semiconductors and insulators", "design": {"substrate": "InGa3N4", "film": "SiS2", "fit": 1}, "method": "One abrupt interface between two stoichiometric slabs in vacuum, at 0 K, with the film strained to the substrate. Indices are on the axes of each space group's standard setting. Each crystal was relaxed beforehand in r²SCAN+rVV10 in VASP. The learned potential PET-MAD ranked its faces and endings, and with D3 chose the arrangement, and but for magnetic metals and some other magnets set the film's thinning and inner displacements and each slab's far face, which DFT holds as they are. r²SCAN+rVV10 in our DFT code (PAW, 480 eV, dipole correction) relaxed up to 6 Å on each side of the interface, and the same atoms of each slab alone, for up to three pairs of endings. The values are those of the pair with the highest work of separation less the cost of its two cuts, which is the potential's less what the bare slabs gain in DFT. Band edges are those of the unstrained bulk crystals in HSE06, plus any spin–orbit shift from r²SCAN in VASP, lined up by the atoms' potentials in each slab's middle, and followed to the interface along any field there.", "check_against_measurements": {"summary": "The valence offsets were compared with published measurements on 103 pairs, whatever face was measured, and the conduction offsets on 40, many of them derived from measured gaps. They were 0.91 and 0.93 eV off (root mean square). Half of the valence offsets were within 0.38 eV, but 19 missed by over 1 eV, and the worst by 3.9 eV. Sorted afterwards, those with a face that is said to be made neutral by a partly filled plane, or with a warning of a field, did no better than predicting no change, and those with a gap of over 6 eV were about 1.2 eV off. The work and the dipole are unchecked. About a fifth of the library was added after this comparison: most of its magnets, ordered alloys and semimetals, every crystal of over 24 atoms, and those with Pr, Nd or a noble gas.", "properties": {"valence offset": {"bar": "missed, with a mean error in a change of 0.92 eV, against a bar of 0.35 and 1.76 for predicting no change", "least_change_taken_as_resolved": "0.95 eV"}, "conduction offset": {"bar": "missed, with a mean error in a change of 0.70 eV, against a bar of 0.35 and 1.42 for predicting no change", "least_change_taken_as_resolved": "0.95 eV"}}}, "known_limit": "Our DFT code often warns that a k-mesh, which is shifted off Γ, lacks the crystal's symmetry. For 107 bulk crystals with that warning, the HSE06 gaps were within 0.1 eV of VASP's. Its effect on the slabs is untested.", "warnings": ["InGa₃N₄ is a small ordered cell, which stands for a crystal whose mixed atoms are usually disordered. Its gap and band edges may differ from a random one's by a few tenths of an eV.", "Nothing tests how far the two crystals would react in time, or whether this interface could be grown. Other faces, endings or oxygen contents can give very different values."], "substrate": {"formula": "InGa3N4", "space_group": "Cm", "lattice_lengths_A": [12.058, 3.263, 5.677], "face": "(010)", "cells_in_the_ending": 1, "outer_planes_before_relaxing": "InGa₃N₄, InGa₃N₄ at 1.6 Å", "on_the_relaxed_bare_face": "each element's outermost atom lies at a depth of 0.0 Å for N, 0.1 Å for In and 0.4 Å for Ga", "hse06_gap_eV": 2.19, "r2scan_rvv10_gap_without_spin_orbit_coupling_eV": 1.36, "spin_orbit_coupling_included": true, "bare_ionisation_energy_eV": 6.17, "bare_electron_affinity_eV": 3.99}, "film": {"formula": "SiS2", "space_group": "Ibam", "lattice_lengths_A": [5.58, 9.494, 5.525], "face": "(010)", "cells_in_the_ending": 1, "outer_planes_before_relaxing": "S₂, Si₂ at 1.1 Å, S₂ at 2.3 Å", "on_the_relaxed_bare_face": "each element's outermost atom lies at a depth of 0.0 Å for S and 1.2 Å for Si", "note": "The lattice lengths are the unstrained crystal's, and the bare levels the strained film's.", "hse06_gap_eV": 3.88, "r2scan_rvv10_gap_without_spin_orbit_coupling_eV": 3.13, "spin_orbit_coupling_included": false, "bare_ionisation_energy_eV": 6.82, "bare_electron_affinity_eV": 2.95}, "fit": "2 cells of SiS₂(010) on 1 of InGa₃N₄(010), with [100] along [001], in 60.5 Å² and 160 atoms; the film is strained by +1.8% and −3.5% in the plane and +0.9% along its normal", "values": {"valence_offset_eV": -1.58, "conduction_offset_eV": 0.11, "work_of_separation_J_per_m2": 0.46, "shortest_distance_across_A": 2.74, "interface_dipole_eV": -0.93, "alignment": "between types I and II, as the two conduction edges are nearly level"}, "standard_errors": {}, "definitions": {"valence_offset_eV": "The film's valence edge less the substrate's.", "conduction_offset_eV": "The film's conduction edge less the substrate's.", "work_of_separation_J_per_m2": "The energy to part the interface into two relaxed slabs, with the film still strained.", "shortest_distance_across_A": "The shortest distance between an atom of the substrate and one of the film.", "interface_dipole_eV": "How far joining raises the film's levels against the substrate's, from where a common vacuum level puts them."}, "search": ["the learned potential PET-MAD, with D3's dispersion, relaxed 32 placings, and has a work of separation of 0.49 J/m² for this one", "InGa₃N₄ ends, before relaxing and in one cell of its face, in InGa₃N₄, InGa₃N₄ at 1.6 Å", "SiS₂ ends, before relaxing and in one cell of its face, in S₂, Si₂ at 1.1 Å, S₂ at 2.3 Å", "InGa₃N₄'s indices are on its ordered cell's axes, and its (010) is the (11-20) face of its parent wurtzite"], "other_endings": [], "bonding": "shortest distance across 2.74 Å (S–In, the film's atom first); contacts within 1.17 times their covalent radii and 0.7 Å of both atoms' shortest: S–In 1.7 per nm² at 2.74 Å", "structure": {"cell_A": [[5.677, 0.0, 0.0], [0.051, 10.665, 0.0], [0.0, 0.0, 53.76]], "symbols": "In Ga Ga Ga N N N N In Ga Ga Ga N N N N In Ga Ga Ga N N N N In Ga Ga Ga N N N N In Ga Ga Ga N N N N In Ga Ga Ga N N N N In Ga Ga Ga N N N N In Ga Ga Ga N N N N In Ga Ga Ga N N N N In Ga Ga Ga N N N N In Ga Ga Ga N N N N In Ga Ga Ga N N N N In Ga Ga Ga N N N N In Ga Ga Ga N N N N S S Si Si S S S S Si Si S S S S Si Si S S S S Si Si S S S S Si Si S S S S Si Si S S S S Si Si S S S S Si Si S S", "substrate_atoms": 112, "positions_from_the_learned_potential_A": [[2.76, 5.26, 6.84], [1.18, 2.55, 7.14], [2.64, 10.59, 7.11], [1.16, 7.87, 7.19], [2.9, 3.23, 6.9], [0.99, 0.77, 6.69], [2.8, 8.75, 7.03], [0.87, 6.09, 6.85], [5.63, 0.02, 8.36], [3.83, 8.04, 8.5], [5.7, 5.36, 8.43], [3.82, 2.66, 8.48], [5.69, 8.57, 8.56], [3.92, 6.1, 8.39], [0.02, 3.35, 8.49], [3.65, 0.7, 8.5], [2.88, 5.35, 10.09], [0.97, 2.7, 10.16], [2.79, 0.01, 10.15], [0.98, 7.96, 10.17], [2.87, 3.22, 10.14], [1.02, 0.77, 10.07], [2.85, 8.67, 10.15], [0.86, 6.0, 10.11], [0.0, 0.0, 11.75], [3.82, 8.04, 11.75], [5.67, 5.35, 11.75], [3.78, 2.62, 11.75], [0.04, 8.54, 11.75], [3.91, 6.12, 11.75], [5.66, 3.35, 11.75], [3.67, 0.67, 11.75], [2.87, 5.33, 13.38], [0.95, 2.71, 13.38], [2.81, 0.02, 13.38], [0.97, 7.96, 13.38], [2.86, 3.21, 13.38], [1.05, 0.78, 13.38], [2.85, 8.68, 13.38], [0.86, 6.0, 13.38], [0.0, 0.0, 15.01], [3.82, 8.04, 15.01], [5.67, 5.35, 15.01], [3.78, 2.62, 15.01], [0.04, 8.54, 15.01], [3.91, 6.12, 15.01], [5.66, 3.35, 15.01], [3.67, 0.67, 15.01], [2.87, 5.33, 16.65], [0.95, 2.71, 16.65], [2.81, 0.02, 16.65], [0.97, 7.96, 16.65], [2.86, 3.21, 16.65], [1.05, 0.78, 16.65], [2.85, 8.68, 16.65], [0.86, 6.0, 16.65], [0.0, 0.0, 18.28], [3.82, 8.04, 18.28], [5.67, 5.35, 18.28], [3.78, 2.62, 18.28], [0.04, 8.54, 18.28], [3.91, 6.12, 18.28], [5.66, 3.35, 18.28], [3.67, 0.67, 18.28], [2.87, 5.33, 19.91], [0.95, 2.71, 19.91], [2.81, 0.02, 19.91], [0.97, 7.96, 19.91], [2.86, 3.21, 19.91], [1.05, 0.78, 19.91], [2.85, 8.68, 19.91], [0.86, 6.0, 19.91], [0.0, 0.0, 21.54], [3.82, 8.04, 21.54], [5.67, 5.35, 21.54], [3.78, 2.62, 21.54], [0.04, 8.54, 21.54], [3.91, 6.12, 21.54], [5.66, 3.35, 21.54], [3.67, 0.67, 21.54], [2.87, 5.33, 23.17], [0.95, 2.71, 23.17], [2.81, 0.02, 23.17], [0.97, 7.96, 23.17], [2.86, 3.21, 23.17], [1.05, 0.78, 23.17], [2.85, 8.68, 23.17], [0.86, 6.0, 23.17], [0.02, 0.02, 24.85], [3.83, 8.04, 24.77], [5.66, 5.35, 24.78], [3.79, 2.63, 24.76], [0.06, 8.55, 24.78], [3.88, 6.1, 24.85], [5.67, 3.34, 24.77], [3.68, 0.67, 24.8], [2.82, 5.35, 26.57], [0.97, 2.71, 26.43], [2.85, 0.03, 26.49], [1.0, 8.0, 26.44], [2.83, 3.24, 26.36], [1.07, 0.78, 26.52], [2.88, 8.68, 26.42], [0.84, 6.04, 26.41], [5.68, 10.61, 28.11], [4.04, 7.9, 27.78], [5.47, 5.26, 27.82], [3.97, 2.54, 27.74], [0.08, 8.56, 28.01], [3.86, 6.11, 28.24], [5.62, 3.41, 27.9], [3.71, 0.74, 28.05], [0.35, 8.82, 47.07], [3.65, 0.83, 47.07], [4.82, 2.16, 45.91], [4.86, 10.16, 45.91], [3.68, 8.83, 44.75], [0.31, 0.82, 44.75], [3.16, 0.82, 42.19], [0.83, 8.83, 42.19], [2.02, 10.16, 41.04], [1.98, 2.16, 41.04], [0.79, 0.83, 39.9], [3.2, 8.82, 39.9], [0.36, 8.82, 37.4], [3.63, 0.83, 37.4], [4.82, 2.16, 36.25], [4.86, 10.16, 36.25], [3.67, 8.83, 35.11], [0.33, 0.82, 35.11], [3.04, 0.82, 32.69], [0.87, 8.66, 32.63], [1.9, 10.15, 31.57], [1.91, 2.18, 31.53], [0.5, 0.84, 30.63], [3.1, 3.37, 30.26], [0.32, 3.49, 47.07], [3.67, 6.16, 47.07], [4.85, 7.49, 45.91], [4.83, 4.82, 45.91], [3.65, 3.49, 44.75], [0.34, 6.15, 44.75], [3.19, 6.15, 42.19], [0.8, 3.5, 42.19], [2.0, 4.82, 41.04], [2.01, 7.49, 41.04], [0.82, 6.16, 39.9], [3.18, 3.49, 39.9], [0.33, 3.49, 37.4], [3.66, 6.16, 37.4], [4.85, 7.49, 36.25], [4.84, 4.82, 36.25], [3.64, 3.5, 35.11], [0.35, 6.15, 35.11], [3.35, 6.15, 32.39], [0.84, 3.63, 32.62], [2.05, 4.85, 31.35], [2.1, 7.49, 31.34], [0.87, 6.18, 30.22], [3.11, 9.0, 30.25]], "relaxed_positions_A": [[2.76, 5.26, 6.84], [1.18, 2.55, 7.14], [2.64, 10.59, 7.11], [1.16, 7.87, 7.19], [2.9, 3.23, 6.9], [0.99, 0.77, 6.69], [2.8, 8.75, 7.03], [0.87, 6.09, 6.85], [5.63, 0.02, 8.36], [3.83, 8.04, 8.5], [5.7, 5.36, 8.43], [3.82, 2.66, 8.48], [5.69, 8.57, 8.56], [3.92, 6.1, 8.39], [0.02, 3.35, 8.49], [3.65, 0.7, 8.5], [2.88, 5.35, 10.09], [0.97, 2.7, 10.16], [2.79, 0.01, 10.15], [0.98, 7.96, 10.17], [2.87, 3.22, 10.14], [1.02, 0.77, 10.07], [2.85, 8.67, 10.15], [0.86, 6.0, 10.11], [0.0, 0.0, 11.75], [3.82, 8.04, 11.75], [5.67, 5.35, 11.75], [3.78, 2.62, 11.75], [0.04, 8.54, 11.75], [3.91, 6.12, 11.75], [5.66, 3.35, 11.75], [3.67, 0.67, 11.75], [2.87, 5.33, 13.38], [0.95, 2.71, 13.38], [2.81, 0.02, 13.38], [0.97, 7.96, 13.38], [2.86, 3.21, 13.38], [1.05, 0.78, 13.38], [2.85, 8.68, 13.38], [0.86, 6.0, 13.38], [0.0, 0.0, 15.01], [3.82, 8.04, 15.01], [5.67, 5.35, 15.01], [3.78, 2.62, 15.01], [0.04, 8.54, 15.01], [3.91, 6.12, 15.01], [5.66, 3.35, 15.01], [3.67, 0.67, 15.01], [2.87, 5.33, 16.65], [0.95, 2.71, 16.65], [2.81, 0.02, 16.65], [0.97, 7.96, 16.65], [2.86, 3.21, 16.65], [1.05, 0.78, 16.65], [2.85, 8.68, 16.65], [0.86, 6.0, 16.65], [0.0, 0.0, 18.28], [3.82, 8.04, 18.28], [5.67, 5.35, 18.28], [3.78, 2.62, 18.28], [0.04, 8.54, 18.28], [3.91, 6.12, 18.28], [5.66, 3.35, 18.28], [3.67, 0.67, 18.28], [2.87, 5.33, 19.91], [0.95, 2.71, 19.91], [2.81, 0.02, 19.91], [0.97, 7.96, 19.91], [2.86, 3.21, 19.91], [1.05, 0.78, 19.91], [2.85, 8.68, 19.91], [0.86, 6.0, 19.91], [0.0, 0.0, 21.54], [3.82, 8.04, 21.54], [5.67, 5.35, 21.54], [3.78, 2.62, 21.54], [0.04, 8.54, 21.54], [3.91, 6.12, 21.54], [5.66, 3.35, 21.54], [3.67, 0.67, 21.54], [2.87, 5.33, 23.17], [0.95, 2.71, 23.17], [2.81, 0.02, 23.17], [0.97, 7.96, 23.17], [2.86, 3.21, 23.17], [1.05, 0.78, 23.17], [2.85, 8.68, 23.17], [0.86, 6.0, 23.17], [0.02, 0.02, 24.84], [3.84, 8.03, 24.76], [5.65, 5.35, 24.78], [3.79, 2.63, 24.76], [0.06, 8.55, 24.78], [3.88, 6.1, 24.86], [5.66, 3.34, 24.77], [3.67, 0.67, 24.8], [2.81, 5.35, 26.57], [0.97, 2.7, 26.42], [2.84, 0.03, 26.49], [1.0, 7.99, 26.44], [2.83, 3.24, 26.36], [1.07, 0.77, 26.53], [2.88, 8.68, 26.41], [0.83, 6.04, 26.41], [5.68, 10.61, 28.11], [4.04, 7.9, 27.77], [5.46, 5.26, 27.82], [3.96, 2.53, 27.73], [0.08, 8.55, 28.02], [3.85, 6.11, 28.25], [5.61, 3.4, 27.9], [3.71, 0.73, 28.06], [0.36, 8.82, 47.06], [3.66, 0.83, 47.06], [4.84, 2.16, 45.9], [4.87, 10.16, 45.89], [3.69, 8.83, 44.74], [0.33, 0.82, 44.74], [3.17, 0.82, 42.18], [0.84, 8.83, 42.17], [2.04, 10.16, 41.03], [2.0, 2.16, 41.03], [0.8, 0.83, 39.89], [3.22, 8.82, 39.89], [0.37, 8.82, 37.39], [3.64, 0.83, 37.38], [4.84, 2.16, 36.24], [4.87, 10.16, 36.24], [3.68, 8.83, 35.1], [0.34, 0.82, 35.1], [3.07, 0.82, 32.69], [0.87, 8.69, 32.64], [1.92, 10.16, 31.56], [1.93, 2.19, 31.53], [0.52, 0.86, 30.63], [3.15, 3.38, 30.28], [0.33, 3.49, 47.06], [3.69, 6.16, 47.06], [4.86, 7.49, 45.9], [4.85, 4.83, 45.89], [3.67, 3.5, 44.74], [0.35, 6.15, 44.74], [3.2, 6.16, 42.18], [0.82, 3.5, 42.17], [2.01, 4.83, 41.03], [2.02, 7.49, 41.03], [0.83, 6.16, 39.89], [3.19, 3.49, 39.89], [0.35, 3.49, 37.39], [3.67, 6.17, 37.38], [4.86, 7.49, 36.24], [4.85, 4.83, 36.24], [3.66, 3.5, 35.1], [0.36, 6.16, 35.1], [3.34, 6.17, 32.41], [0.87, 3.63, 32.64], [2.06, 4.86, 31.35], [2.09, 7.5, 31.34], [0.85, 6.18, 30.24], [3.13, 8.99, 30.26]], "largest_force_eV_per_A": 0.022}, "run_times": ["structure search with the learned potential PET-MAD and D3 (160 atoms): 508 s on 16 vCPUs (AMD EPYC).", "r²SCAN+rVV10 potentials and edges of a bulk crystal in our DFT code, 2 runs (6 to 8 atoms): 4 to 13 s each on 16 vCPUs (AMD EPYC).", "HSE06 band edges of a bulk crystal in our DFT code, 2 runs (6 to 8 atoms): 7 to 9 s each on 16 vCPUs (AMD EPYC, Intel Xeon).", "r²SCAN+rVV10 relaxation of a slab in our DFT code, 3 runs (48 to 160 atoms): 29 to 282 s each on 16 vCPUs (AMD EPYC).", "r²SCAN+rVV10 single point of a slab in our DFT code, 3 runs (48 to 160 atoms): 23 to 182 s each on 16 vCPUs (AMD EPYC)."]}